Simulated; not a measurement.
{"formula": "La8Te", "space_group": "P-62m", "property": "plasma frequency and Fermi velocity", "method": {"name": "r²SCAN", "program": "The DFT code and BoltzTraP2 26.3.1", "known_error": "In our tests on 28 metals, its plasma frequencies missed the measured ones by 13% in the median and were mostly too high, most of all in the magnets Fe and FeSn, at 1.7 and 2.6 times the measured."}, "notes": ["BoltzTraP2 interpolated the bands from 920 irreducible k-points. The sums over the Fermi surface are at 300 K, without spin–orbit coupling. The plasma frequency is Drude's, unscreened. All electrons are taken to have one mean free path λ, which isn't calculated. Correlations that make electrons heavier are left out.", "These are the figures of the magnetic order that is given, and can change much with that order."], "caution": "The crystal's structure or ground state is in some doubt; see the notes after the results.", "structure": {"cell": {"a": 9.75, "c": 4.037}, "sites": [["La", "2c", "1/3", "2/3", 0], ["La", "3f", 0.2663, 0, 0], ["La", "3g", 0.6241, 0, 0.5], ["Te", "1b", 0, 0, 0.5]], "relaxed_in": "r²SCAN", "starting_structure": "a guess, made by putting other elements into another crystal's structure, and relaxing or resizing it with learned potentials"}, "values": {"plasma_frequency_eV": 2.19, "rms_fermi_velocity_1e5_m_per_s": 2.28, "resistivity_times_mean_free_path_1e-16_ohm_m2": 25.7, "lowest_plasma_frequency_eV": 2.03, "highest_plasma_frequency_eV": 2.48, "resistivity_times_mean_free_path_along_best_axis_1e-16_ohm_m2": 20.8, "resistivity_times_mean_free_path_along_worst_axis_1e-16_ohm_m2": 29.1, "spin_polarisation_of_current_percent": -23}, "ground_state": {"method": "r²SCAN", "program": "dft", "energy_above_hull_meV_per_atom": 43, "magnetic_order": "ferromagnetic", "kind_of_order_is_decided_in_this_method": false}, "notes_on_the_results": {"notes": ["The plasma frequency is 2.03 eV in the ab plane and 2.48 along c, with a root mean square of 2.19.", "The resistivity times λ is 29.1 × 10⁻¹⁶ Ω m² in the ab plane and 20.8 along c, with a harmonic mean of 25.7.", "The mean plasma frequency is 1.36 eV for the majority spin and 1.72 eV for the minority spin, which add in squares. In these sums the two spins have 0.72 and 0.58 states per eV and atom, with root-mean-square velocities of 1.90 and 2.68 × 10⁵ m/s. With one relaxation time, the current's spin polarisation is 23%, in favour of the minority spin.", "The remaining notes are on the crystal's structure and ground state.", "The magnetic order is undecided, since the lowest states are too close to rank with confidence. DFT often gives a metal weak moments that the real one lacks, so this one's may not be real."]}, "run_times": {"this_property": ["r²SCAN single point with band energies, 9 runs (9 atoms, 300 k-points, spin-polarised): from 42 s (bands at 35 k-points) to 2.4 min (bands at 920 k-points) on 16 vCPUs, summing to 14 min.", "BoltzTraP2, band interpolation and Boltzmann transport, 5 runs (9 atoms): from 4 s (17 bands, 72 irreducible k-points) to 16 s (18 bands, 920 irreducible k-points) on 4 vCPUs (AMD EPYC), summing to 38 s.", "Together these used 3.9 vCPU-hours."]}}